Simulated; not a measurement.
{"material": "Pbcn V₂C(111) on Fm-3m MgO(100)", "family": "metals on semiconductors and insulators", "design": {"substrate": "MgO", "film": "V2C", "fit": 1}, "method": "One abrupt interface between two stoichiometric slabs in vacuum, at 0 K, with the film strained to the substrate. Indices are on the axes of each space group's standard setting. Each crystal was relaxed beforehand in r²SCAN+rVV10 in VASP. The learned potential PET-MAD ranked its faces and endings, and with D3 chose the arrangement, and but for magnetic metals and some other magnets set the film's thinning and inner displacements and each slab's far face, which DFT holds as they are. r²SCAN+rVV10 in our DFT code (PAW, 480 eV, dipole correction) relaxed up to 6 Å on each side of the interface, and the same atoms of each slab alone, for up to three pairs of endings. The values are those of the pair with the highest work of separation less the cost of its two cuts, which is the potential's less what the bare slabs gain in DFT. Band edges are those of the unstrained bulk crystals in HSE06, plus any spin–orbit shift from r²SCAN in VASP, lined up by the atoms' potentials in each slab's middle, and followed to the interface along any field there.", "check_against_measurements": {"summary": "The barriers were compared with published measurements on 249 pairs, whatever face was measured and with a pair's two barriers related by its measured gap, and were 0.45 eV off for electrons and 0.53 for holes (root mean square), with the largest misses on wide gaps. Their differences between two substrates under one metal beat predicting none, though for electrons only narrowly without the gaps of over 5 eV, but those between two metals on one substrate didn't: they were 0.44 eV off against 0.38, though 70% of those measured at 0.2 eV or more had the right sign. The works were compared with those of 62 pairs, mostly from liquid drops on ceramics or glass and then raised by 28% (the median by which the solid metals' calculated surface energies exceed their liquids' measured surface tensions), and were 0.76 J/m² too high on average, most of all on nitrides, SiC and diamond, and their differences were worse than predicting none (1.04 against 0.54 J/m²). The dipole is unchecked. Where two metals' barriers were calculated to differ by 0.65 eV or more, the measured difference was typically a third of that, so a ranking of metals is the calculation's, and may not hold in real contacts. The 25 electron barriers that were calculated at 0.6 eV or less, with 1.5 eV or more for holes, were 0.5 eV too low on average. About a fifth of the library was added after this comparison: most of its magnets, ordered alloys and semimetals, every crystal of over 24 atoms, and those with Pr, Nd or a noble gas. Eleven electron barriers with those metals, seven of them Cr's, were then 0.77 eV off, or 0.43 without Cr on BN, which was 2.2 eV too low. Three more were stopped unfinished.", "properties": {"electron barrier": {"bar": "missed, with an error in a change of substrate of 0.63 eV, against a bar of 0.40 and 1.31 for predicting no change", "least_change_taken_as_resolved": "0.65 eV"}, "hole barrier": {"bar": "missed, with an error in a change of substrate of 0.80 eV, against a bar of 0.40 and 1.71 for predicting no change", "least_change_taken_as_resolved": "0.8 eV"}}, "failed": {"a barrier's change between two metals on one substrate": "an error of 0.44 eV, against a bar of 0.40 and 0.38 for predicting no change", "work of separation": "an error in a change of 1.04 J/m², against a bar of 0.45 and 0.54 for predicting no change"}}, "known_limit": "Against measurements of liquid metals on crystals with a gap, this method's works of separation did worse than predicting no change. They are those of ideal, clean faces, and can be many times the measured ones, above all on diamond, SiC and nitrides. Our DFT code often warns that a k-mesh, which is shifted off Γ, lacks the crystal's symmetry. For 107 bulk crystals with that warning, the HSE06 gaps were within 0.1 eV of VASP's. Its effect on the slabs is untested.", "warnings": ["Nothing tests how far the two crystals would react in time, or whether this interface could be grown. Other faces, endings or oxygen contents can give very different values."], "substrate": {"formula": "MgO", "space_group": "Fm-3m", "lattice_lengths_A": [4.185, 4.185, 4.185], "face": "(100)", "cells_in_the_ending": 1, "outer_planes_before_relaxing": "MgO, MgO at 2.1 Å", "on_the_relaxed_bare_face": "each element's outermost atom lies at a depth of 0.0 Å for O and 0.0 Å for Mg", "hse06_gap_eV": 6.69, "r2scan_rvv10_gap_without_spin_orbit_coupling_eV": 5.78, "spin_orbit_coupling_included": false, "bare_ionisation_energy_eV": 6.3, "bare_electron_affinity_eV": -0.39}, "film": {"formula": "V2C", "space_group": "Pbcn", "lattice_lengths_A": [4.504, 5.737, 4.997], "face": "(111)", "cells_in_the_ending": 1, "outer_planes_before_relaxing": "V, V₂ at 0.6 Å, VC₂ at 1.0 Å, VC₂ at 1.6 Å (the cut goes through a plane of V₂, and leaves it partly filled, with V)", "on_the_relaxed_bare_face": "each element's outermost atom lies at a depth of 0.0 Å for V and 0.6 Å for C", "note": "The lattice lengths are the unstrained crystal's, and the bare levels the strained film's.", "bare_work_function_eV": 3.74}, "fit": "2 cells of V₂C(111) on 10 of MgO(100), with [10-1] along [01-3], in 87.6 Å² and 276 atoms; the film is strained by +1.7% and −3.6% in the plane and +1.1% along its normal", "values": {"electron_barrier_eV": 2.32, "hole_barrier_eV": 4.38, "work_of_separation_J_per_m2": 1.55, "shortest_distance_across_A": 1.94, "interface_dipole_eV": 1.82}, "standard_errors": {"work_of_separation_J_per_m2": 0.06, "electron_barrier_eV": 0.04, "hole_barrier_eV": 0.04, "interface_dipole_eV": 0.01, "shortest_distance_across_A": 0.01}, "definitions": {"electron_barrier_eV": "The substrate's conduction edge less the Fermi level.", "hole_barrier_eV": "The Fermi level less the substrate's valence edge.", "work_of_separation_J_per_m2": "The energy to part the interface into two relaxed slabs, with the film still strained.", "shortest_distance_across_A": "The shortest distance between an atom of the substrate and one of the film.", "interface_dipole_eV": "How far joining raises the film's levels against the substrate's, from where a common vacuum level puts them.", "standard_errors": "Rough allowances for tied endings, a field in a slab, charge in r²SCAN's bands or a semimetal's gap on the k-mesh. They aren't statistical, and leave out the method's own error."}, "search": ["the learned potential PET-MAD, with D3's dispersion, relaxed 48 placings of 3 pairs of endings, and has a work of separation of 1.81 J/m² for this one", "MgO ends, before relaxing and in one cell of its face, in MgO, MgO at 2.1 Å", "V₂C ends, before relaxing and in one cell of its face, in V, V₂ at 0.6 Å, VC₂ at 1.0 Å, VC₂ at 1.6 Å (the cut goes through a plane of V₂, and leaves it partly filled, with V)"], "other_endings": ["in the same DFT with V₂C ending in V₂, V₂ at 0.9 Å, VC₂ at 1.3 Å, VC₂ at 1.9 Å, which ranks 0.06 J/m² behind: electron barrier 2.40 eV, hole barrier 4.30 eV, dipole +1.80 eV and work of separation 1.68 J/m², with a bare work function of 3.80 eV for V₂C and V–O nearest across (its joined cell's furthest atom, of V, moved 0.75 Å)", "in the same DFT with V₂C ending in V₂, VC₂ at 0.5 Å, VC₂ at 1.1 Å, V₂ at 1.5 Å, which ranks 0.26 J/m² behind: electron barrier 2.61 eV, hole barrier 4.08 eV, dipole +1.86 eV and work of separation 1.47 J/m², with a bare work function of 4.08 eV for V₂C and V–O nearest across (its joined cell's furthest atom, of V, moved 0.39 Å)", "another pair of endings ties with the first, in this ranking or in the potential's alone, so its values could have come first"], "bonding": "shortest distance across 1.94 Å (V–O, the film's atom first); contacts within 1.17 times their covalent radii and 0.7 Å of both atoms' shortest: V–O 5.7 per nm² at 1.94–2.18 Å, C–Mg 3.4 per nm² at 2.41–2.50 Å, V–Mg 8.0 per nm² at 2.52–3.38 Å", "structure": {"cell_A": [[2.959, 5.918, 0.0], [-11.836, 5.918, 0.0], [0.0, 0.0, 43.2]], "symbols": "Mg O Mg O Mg O Mg O Mg O Mg O Mg O Mg O Mg O Mg O Mg O Mg O Mg O Mg O Mg O Mg O Mg O Mg O Mg O Mg O Mg O Mg O Mg O Mg O Mg O Mg O Mg O Mg O Mg O Mg O Mg O Mg O Mg O Mg O Mg O Mg O Mg O Mg O Mg O Mg O Mg O Mg O Mg O Mg O Mg O Mg O Mg O Mg O Mg O Mg O Mg O Mg O Mg O Mg O Mg O Mg O Mg O Mg O Mg O Mg O Mg O Mg O Mg O Mg O Mg O Mg O Mg O Mg O Mg O Mg O Mg O Mg O Mg O Mg O Mg O Mg O Mg O Mg O Mg O Mg O Mg O Mg O Mg O Mg O Mg O Mg O Mg O Mg O Mg O Mg O V V V C C V V C C V V V V V V C C V V C C V V V V V V C C V V C C V V V V V V C C V V C C V V V V V V C C V V C C V V V V V V C C V V C C V V V V V V C C V V C C V V V V V V C C V V C C V V V", "substrate_atoms": 180, "positions_from_the_learned_potential_A": [[-8.88, 5.92, 6.83], [-7.4, 7.4, 6.81], [-7.4, 7.4, 8.91], [-8.88, 5.92, 8.93], [-5.92, 8.88, 11.01], [-7.4, 7.4, 11.03], [-7.4, 7.4, 13.11], [-8.88, 8.88, 13.11], [-8.88, 5.92, 15.2], [-7.4, 7.4, 15.2], [-7.4, 7.4, 17.29], [-5.92, 5.92, 17.29], [-8.88, 5.93, 19.41], [-7.39, 7.4, 19.4], [-7.4, 7.42, 21.53], [-8.86, 5.93, 21.54], [-8.88, 5.94, 23.84], [-7.25, 7.42, 23.6], [-8.88, 8.88, 6.83], [-7.4, 10.36, 6.81], [-7.4, 10.36, 8.91], [-8.88, 8.88, 8.93], [-8.88, 5.92, 11.01], [-7.4, 10.36, 11.03], [-7.4, 10.36, 13.11], [2.96, 5.92, 13.11], [-8.88, 8.88, 15.2], [-7.4, 10.36, 15.2], [-7.4, 10.36, 17.29], [-5.92, 8.88, 17.29], [-8.88, 8.87, 19.41], [-7.39, 10.36, 19.4], [-7.41, 10.36, 21.51], [-8.88, 8.86, 21.51], [-8.92, 8.95, 23.88], [-7.4, 10.36, 23.54], [-2.96, 8.88, 6.83], [-4.44, 4.44, 6.81], [-4.44, 4.44, 8.91], [-2.96, 8.88, 8.93], [-2.96, 5.92, 11.01], [-4.44, 4.44, 11.03], [-4.44, 4.44, 13.11], [-5.92, 5.92, 13.11], [-2.96, 8.88, 15.2], [-4.44, 4.44, 15.2], [-4.44, 4.44, 17.29], [-2.96, 2.96, 17.29], [-5.92, 2.97, 19.38], [-4.44, 4.44, 19.37], [-4.4, 4.44, 21.44], [-5.94, 2.99, 21.48], [-5.8, 2.97, 23.64], [-4.37, 4.45, 23.48], [-5.92, 5.92, 6.83], [-4.44, 7.4, 6.81], [-4.44, 7.4, 8.91], [-5.92, 5.92, 8.93], [-2.96, 8.88, 11.01], [-4.44, 7.4, 11.03], [-4.44, 7.4, 13.11], [-5.92, 8.88, 13.11], [-5.92, 5.92, 15.2], [-4.44, 7.4, 15.2], [-4.44, 7.4, 17.29], [-2.96, 5.92, 17.29], [-5.92, 5.93, 19.39], [-4.44, 7.41, 19.38], [-4.41, 7.41, 21.46], [-5.9, 5.93, 21.48], [-5.8, 5.79, 23.49], [-4.41, 7.43, 23.83], [-5.92, 8.88, 6.83], [-7.4, 4.44, 6.81], [-7.4, 4.44, 8.91], [-5.92, 8.88, 8.93], [-5.92, 5.92, 11.01], [-7.4, 4.44, 11.03], [-7.4, 4.44, 13.11], [-8.88, 5.92, 13.11], [-5.92, 8.88, 15.2], [-7.4, 4.44, 15.2], [-7.4, 4.44, 17.29], [-2.96, 8.88, 17.29], [-5.92, 8.88, 19.4], [-7.4, 4.45, 19.39], [-7.4, 4.46, 21.48], [-5.88, 8.88, 21.49], [-5.9, 8.99, 23.54], [-7.37, 4.43, 23.67], [-2.96, 2.96, 6.83], [-1.48, 4.44, 6.81], [-1.48, 4.44, 8.91], [-2.96, 2.96, 8.93], [-0.0, 5.92, 11.01], [-1.48, 4.44, 11.03], [-1.48, 4.44, 13.11], [-2.96, 5.92, 13.11], [-2.96, 2.96, 15.2], [-1.48, 4.44, 15.2], [-1.48, 4.44, 17.29], [-0.0, 2.96, 17.29], [-2.96, 2.95, 19.37], [-1.48, 4.43, 19.37], [-1.49, 4.43, 21.44], [-2.95, 2.95, 21.43], [-3.0, 3.0, 23.58], [-1.49, 4.4, 23.49], [-2.96, 5.92, 6.83], [-1.48, 7.4, 6.81], [-1.48, 7.4, 8.91], [-2.96, 5.92, 8.93], [-2.96, 2.96, 11.01], [-1.48, 7.4, 11.03], [-1.48, 7.4, 13.11], [-2.96, 8.88, 13.11], [-2.96, 5.92, 15.2], [-1.48, 7.4, 15.2], [-1.48, 7.4, 17.29], [-0.0, 5.92, 17.29], [-2.96, 5.92, 19.37], [-1.49, 7.4, 19.36], [-1.5, 7.4, 21.44], [-2.98, 5.94, 21.44], [-2.89, 5.87, 23.71], [-1.5, 7.41, 23.42], [2.96, 5.92, 6.83], [-10.36, 7.4, 6.81], [-10.36, 7.4, 8.91], [2.96, 5.92, 8.93], [-8.88, 8.88, 11.01], [-10.36, 7.4, 11.03], [-10.36, 7.4, 13.11], [0.0, 2.96, 13.11], [0.0, 0.0, 15.2], [-10.36, 7.4, 15.2], [-10.36, 7.4, 17.29], [-8.88, 5.92, 17.29], [-8.87, 11.83, 19.4], [-10.35, 7.39, 19.39], [-10.33, 7.39, 21.53], [0.0, 0.01, 21.51], [-8.88, 11.74, 23.61], [-10.37, 7.38, 23.75], [-0.0, 2.96, 6.83], [1.48, 4.44, 6.81], [1.48, 4.44, 8.91], [-0.0, 2.96, 8.93], [2.96, 5.92, 11.01], [1.48, 4.44, 11.03], [1.48, 4.44, 13.11], [0.0, 5.92, 13.11], [0.0, 2.96, 15.2], [1.48, 4.44, 15.2], [1.48, 4.44, 17.29], [-8.88, 8.88, 17.29], [0.01, 2.94, 19.39], [1.49, 4.43, 19.38], [1.47, 4.42, 21.49], [-0.0, 2.91, 21.47], [-0.05, 2.95, 23.53], [1.37, 4.44, 23.51], [-0.0, 5.92, 6.83], [-1.48, 1.48, 6.81], [-1.48, 1.48, 8.91], [-0.0, 5.92, 8.93], [-0.0, 2.96, 11.01], [-1.48, 1.48, 11.03], [-1.48, 1.48, 13.11], [-2.96, 2.96, 13.11], [0.0, 5.92, 15.2], [-1.48, 1.48, 15.2], [-1.48, 1.48, 17.29], [2.96, 5.92, 17.29], [0.0, 5.91, 19.38], [-1.48, 1.47, 19.37], [-1.5, 1.46, 21.44], [-0.01, 5.91, 21.42], [-0.13, 5.91, 23.5], [-1.55, 1.47, 23.54], [-7.77, 7.64, 36.39], [-6.76, 10.22, 35.85], [-3.03, 7.02, 35.68], [-6.1, 8.26, 35.76], [-4.0, 5.35, 35.75], [-4.96, 3.68, 35.28], [-5.62, 6.35, 35.11], [-8.8, 7.7, 34.81], [-6.67, 4.68, 35.02], [-4.57, 8.87, 34.64], [-8.26, 5.75, 34.42], [-7.19, 8.39, 33.92], [-7.89, 11.04, 33.65], [-2.42, 7.73, 33.14], [-6.11, 4.57, 32.97], [-9.27, 5.82, 32.69], [-4.08, 8.78, 32.69], [-5.13, 7.11, 32.54], [-5.71, 9.86, 32.15], [-4.53, 5.23, 31.97], [-6.75, 8.19, 31.97], [-7.67, 6.48, 31.72], [-8.41, 9.25, 31.5], [-10.35, 5.95, 31.04], [-3.57, 8.58, 30.72], [-5.53, 5.27, 30.26], [-6.25, 8.05, 30.04], [-4.95, 3.39, 29.77], [-7.17, 6.33, 29.8], [-8.21, 4.67, 29.64], [-8.8, 7.42, 29.29], [-4.65, 8.7, 29.07], [-9.84, 5.76, 29.13], [-7.82, 9.97, 28.88], [-4.13, 6.8, 28.56], [-6.03, 3.49, 28.08], [-6.77, 6.11, 27.83], [-5.66, 8.83, 27.35], [-9.4, 5.64, 27.21], [-5.2, 6.85, 26.92], [-7.29, 9.85, 26.85], [-8.35, 8.2, 26.83], [-4.6, 4.93, 26.34], [-7.99, 6.29, 26.08], [-5.58, 3.24, 25.97], [-3.67, 7.54, 25.94], [-7.21, 4.43, 25.78], [-6.44, 7.19, 25.47], [-3.33, 1.72, 36.39], [-2.32, 4.3, 35.85], [-10.43, 7.02, 35.68], [-1.66, 2.34, 35.76], [-8.44, 11.27, 35.75], [-9.4, 9.6, 35.28], [1.78, 6.35, 35.11], [-1.41, 7.7, 34.81], [0.73, 4.68, 35.02], [-0.13, 2.95, 34.64], [-0.87, 5.75, 34.42], [-2.76, 2.48, 33.92], [-3.45, 5.12, 33.65], [-9.81, 7.73, 33.14], [1.29, 4.57, 32.97], [-1.87, 5.82, 32.69], [0.36, 2.86, 32.69], [-0.69, 1.2, 32.54], [-1.27, 3.94, 32.15], [-8.97, 11.15, 31.97], [-2.31, 2.27, 31.97], [-0.27, 6.48, 31.72], [-3.97, 3.34, 31.5], [-2.95, 5.95, 31.04], [0.85, 2.7, 30.74], [1.85, 5.3, 30.28], [-1.83, 2.15, 30.03], [-9.42, 9.32, 29.82], [0.2, 6.35, 29.78], [-0.85, 4.7, 29.58], [-1.41, 7.42, 29.19], [-0.24, 2.83, 29.07], [-2.46, 5.76, 29.02], [-3.41, 4.07, 28.73], [0.34, 0.93, 28.69], [1.37, 3.5, 28.14], [0.7, 6.16, 27.83], [-1.2, 2.93, 27.29], [-1.98, 5.68, 27.02], [-0.58, 0.98, 27.02], [-2.86, 3.93, 26.66], [-3.92, 2.26, 26.62], [-8.95, 10.9, 26.55], [-0.34, 6.3, 25.99], [-9.87, 9.19, 26.08], [-10.82, 7.48, 25.9], [0.34, 4.4, 25.85], [-1.62, 1.19, 25.46]], "relaxed_positions_A": [[-8.88, 5.92, 6.83], [-7.4, 7.4, 6.81], [-7.4, 7.4, 8.91], [-8.88, 5.92, 8.93], [-5.92, 8.88, 11.01], [-7.4, 7.4, 11.03], [-7.4, 7.4, 13.11], [-8.88, 8.88, 13.11], [-8.88, 5.92, 15.2], [-7.4, 7.4, 15.2], [-7.4, 7.4, 17.29], [-5.92, 5.92, 17.29], [-8.87, 5.93, 19.41], [-7.39, 7.4, 19.42], [-7.4, 7.41, 21.55], [-8.86, 5.93, 21.58], [-8.9, 5.93, 23.85], [-7.23, 7.43, 23.68], [-8.88, 8.88, 6.83], [-7.4, 10.36, 6.81], [-7.4, 10.36, 8.91], [-8.88, 8.88, 8.93], [-8.88, 5.92, 11.01], [-7.4, 10.36, 11.03], [-7.4, 10.36, 13.11], [2.96, 5.92, 13.11], [-8.88, 8.88, 15.2], [-7.4, 10.36, 15.2], [-7.4, 10.36, 17.29], [-5.92, 8.88, 17.29], [-8.87, 8.87, 19.41], [-7.39, 10.35, 19.42], [-7.41, 10.36, 21.54], [-8.88, 8.85, 21.54], [-8.93, 8.96, 23.87], [-7.4, 10.35, 23.57], [-2.96, 8.88, 6.83], [-4.44, 4.44, 6.81], [-4.44, 4.44, 8.91], [-2.96, 8.88, 8.93], [-2.96, 5.92, 11.01], [-4.44, 4.44, 11.03], [-4.44, 4.44, 13.11], [-5.92, 5.92, 13.11], [-2.96, 8.88, 15.2], [-4.44, 4.44, 15.2], [-4.44, 4.44, 17.29], [-2.96, 2.96, 17.29], [-5.92, 2.97, 19.39], [-4.44, 4.44, 19.38], [-4.4, 4.43, 21.45], [-5.94, 2.98, 21.5], [-5.78, 2.97, 23.65], [-4.37, 4.45, 23.49], [-5.92, 5.92, 6.83], [-4.44, 7.4, 6.81], [-4.44, 7.4, 8.91], [-5.92, 5.92, 8.93], [-2.96, 8.88, 11.01], [-4.44, 7.4, 11.03], [-4.44, 7.4, 13.11], [-5.92, 8.88, 13.11], [-5.92, 5.92, 15.2], [-4.44, 7.4, 15.2], [-4.44, 7.4, 17.29], [-2.96, 5.92, 17.29], [-5.92, 5.93, 19.39], [-4.44, 7.41, 19.39], [-4.4, 7.41, 21.46], [-5.9, 5.94, 21.52], [-5.8, 5.78, 23.53], [-4.38, 7.42, 23.92], [-5.92, 8.88, 6.83], [-7.4, 4.44, 6.81], [-7.4, 4.44, 8.91], [-5.92, 8.88, 8.93], [-5.92, 5.92, 11.01], [-7.4, 4.44, 11.03], [-7.4, 4.44, 13.11], [-8.88, 5.92, 13.11], [-5.92, 8.88, 15.2], [-7.4, 4.44, 15.2], [-7.4, 4.44, 17.29], [-2.96, 8.88, 17.29], [-5.92, 8.88, 19.4], [-7.4, 4.45, 19.41], [-7.4, 4.46, 21.5], [-5.88, 8.87, 21.53], [-5.89, 8.99, 23.58], [-7.38, 4.44, 23.7], [-2.96, 2.96, 6.83], [-1.48, 4.44, 6.81], [-1.48, 4.44, 8.91], [-2.96, 2.96, 8.93], [-0.0, 5.92, 11.01], [-1.48, 4.44, 11.03], [-1.48, 4.44, 13.11], [-2.96, 5.92, 13.11], [-2.96, 2.96, 15.2], [-1.48, 4.44, 15.2], [-1.48, 4.44, 17.29], [0.0, 2.96, 17.29], [-2.95, 2.95, 19.37], [-1.48, 4.43, 19.38], [-1.49, 4.43, 21.46], [-2.95, 2.95, 21.44], [-2.99, 3.0, 23.59], [-1.49, 4.4, 23.5], [-2.96, 5.92, 6.83], [-1.48, 7.4, 6.81], [-1.48, 7.4, 8.91], [-2.96, 5.92, 8.93], [-2.96, 2.96, 11.01], [-1.48, 7.4, 11.03], [-1.48, 7.4, 13.11], [-2.96, 8.88, 13.11], [-2.96, 5.92, 15.2], [-1.48, 7.4, 15.2], [-1.48, 7.4, 17.29], [0.0, 5.92, 17.29], [-2.96, 5.92, 19.38], [-1.49, 7.4, 19.37], [-1.49, 7.4, 21.45], [-2.97, 5.94, 21.46], [-2.87, 5.87, 23.71], [-1.48, 7.41, 23.45], [2.96, 5.92, 6.83], [-10.36, 7.4, 6.81], [-10.36, 7.4, 8.91], [2.96, 5.92, 8.93], [-8.88, 8.88, 11.01], [-10.36, 7.4, 11.03], [-10.36, 7.4, 13.11], [0.0, 2.96, 13.11], [0.0, 0.0, 15.2], [-10.36, 7.4, 15.2], [-10.36, 7.4, 17.29], [-8.88, 5.92, 17.29], [-8.87, 11.83, 19.4], [-10.35, 7.39, 19.4], [-10.34, 7.39, 21.53], [0.0, 0.01, 21.52], [-8.89, 11.73, 23.63], [-10.39, 7.39, 23.82], [-0.0, 2.96, 6.83], [1.48, 4.44, 6.81], [1.48, 4.44, 8.91], [-0.0, 2.96, 8.93], [2.96, 5.92, 11.01], [1.48, 4.44, 11.03], [1.48, 4.44, 13.11], [0.0, 5.92, 13.11], [0.0, 2.96, 15.2], [1.48, 4.44, 15.2], [1.48, 4.44, 17.29], [-8.88, 8.88, 17.29], [0.01, 2.94, 19.39], [1.49, 4.43, 19.4], [1.48, 4.42, 21.5], [0.0, 2.91, 21.49], [-0.04, 2.98, 23.55], [1.38, 4.44, 23.53], [-0.0, 5.92, 6.83], [-1.48, 1.48, 6.81], [-1.48, 1.48, 8.91], [-0.0, 5.92, 8.93], [-0.0, 2.96, 11.01], [-1.48, 1.48, 11.03], [-1.48, 1.48, 13.11], [-2.96, 2.96, 13.11], [0.0, 5.92, 15.2], [-1.48, 1.48, 15.2], [-1.48, 1.48, 17.29], [2.96, 5.92, 17.29], [0.0, 5.91, 19.38], [-1.47, 1.47, 19.38], [-1.49, 1.46, 21.46], [-0.0, 5.91, 21.44], [-0.13, 5.89, 23.51], [-1.54, 1.47, 23.6], [-7.82, 7.65, 36.49], [-6.8, 10.23, 35.95], [-3.08, 7.03, 35.78], [-6.15, 8.27, 35.86], [-4.05, 5.36, 35.84], [-5.0, 3.69, 35.38], [-5.67, 6.36, 35.2], [-8.85, 7.71, 34.91], [-6.72, 4.69, 35.12], [-4.62, 8.88, 34.73], [-8.31, 5.76, 34.51], [-7.24, 8.41, 34.02], [-7.94, 11.05, 33.75], [-2.46, 7.74, 33.23], [-6.15, 4.58, 33.07], [-9.31, 5.83, 32.79], [-4.13, 8.79, 32.79], [-5.17, 7.13, 32.63], [-5.75, 9.87, 32.25], [-4.58, 5.24, 32.07], [-6.79, 8.2, 32.07], [-7.71, 6.49, 31.82], [-8.45, 9.27, 31.6], [-10.39, 5.96, 31.13], [-3.62, 8.57, 30.81], [-5.56, 5.29, 30.33], [-6.29, 8.06, 30.13], [-5.01, 3.39, 29.86], [-7.22, 6.34, 29.89], [-8.27, 4.66, 29.74], [-8.84, 7.43, 29.38], [-4.68, 8.7, 29.14], [-9.87, 5.76, 29.21], [-7.86, 9.98, 28.98], [-4.17, 6.78, 28.65], [-6.08, 3.53, 28.17], [-6.81, 6.13, 27.92], [-5.72, 8.82, 27.46], [-9.43, 5.62, 27.29], [-5.24, 6.85, 26.98], [-7.32, 9.83, 26.91], [-8.41, 8.19, 26.94], [-4.61, 4.94, 26.45], [-8.07, 6.31, 26.12], [-5.63, 3.26, 26.04], [-3.79, 7.6, 25.93], [-7.26, 4.44, 25.88], [-6.51, 7.15, 25.52], [-3.38, 1.73, 36.49], [-2.36, 4.31, 35.95], [-10.48, 7.03, 35.78], [-1.71, 2.36, 35.86], [-8.48, 11.28, 35.84], [-9.44, 9.61, 35.38], [1.73, 6.36, 35.2], [-1.45, 7.71, 34.91], [0.68, 4.69, 35.12], [-0.18, 2.97, 34.73], [-0.91, 5.76, 34.51], [-2.8, 2.49, 34.02], [-3.5, 5.13, 33.75], [-9.86, 7.74, 33.23], [1.25, 4.58, 33.07], [-1.92, 5.83, 32.79], [0.31, 2.88, 32.79], [-0.73, 1.21, 32.63], [-1.31, 3.95, 32.25], [-9.01, 11.16, 32.07], [-2.35, 2.29, 32.07], [-0.32, 6.49, 31.82], [-4.01, 3.35, 31.6], [-2.99, 5.96, 31.13], [0.79, 2.68, 30.83], [1.82, 5.31, 30.34], [-1.88, 2.17, 30.12], [-9.47, 9.32, 29.9], [0.15, 6.36, 29.87], [-0.91, 4.7, 29.68], [-1.45, 7.44, 29.28], [-0.27, 2.83, 29.15], [-2.5, 5.78, 29.1], [-3.45, 4.07, 28.84], [0.31, 0.92, 28.76], [1.3, 3.55, 28.23], [0.69, 6.18, 27.92], [-1.28, 2.92, 27.41], [-2.01, 5.67, 27.11], [-0.6, 1.0, 27.06], [-2.92, 3.92, 26.74], [-4.02, 2.25, 26.72], [-8.95, 10.9, 26.61], [-0.4, 6.32, 26.06], [-9.9, 9.2, 26.16], [-10.86, 7.49, 25.95], [0.31, 4.42, 26.0], [-1.67, 1.15, 25.51]], "largest_force_eV_per_A": 0.047}, "run_times": ["structure search with the learned potential PET-MAD and D3 (276 atoms): 507 s on 16 vCPUs (AMD EPYC).", "r²SCAN+rVV10 potentials and edges of a bulk crystal in our DFT code (2 atoms): 6 s on 16 vCPUs (Intel Xeon).", "HSE06 band edges of a bulk crystal in our DFT code (2 atoms): 4 s on 16 vCPUs (AMD EPYC).", "r²SCAN+rVV10 relaxation of a slab in our DFT code, 7 runs (96 to 276 atoms): 249 to 3,993 s each on 16 vCPUs (Intel Xeon).", "r²SCAN+rVV10 single point of a slab in our DFT code, 3 runs (276 atoms): 467 to 667 s each on 60 vCPUs (AMD EPYC, Intel Xeon).", "r²SCAN+rVV10 single point of a slab in our DFT code, 4 runs (96 to 180 atoms): 205 to 298 s each on 16 vCPUs (AMD EPYC, Intel Xeon)."]}